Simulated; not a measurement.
{"series": "The size of Ir on a site of In in crystals with a gap, at the charge 0", "what_changes": "the host", "about": "These values are gathered from the members' own records, and the series may have further members that aren't given here. A pair of members is compared in the methods that have both. The methods disagree on it if two put it in opposite orders, each by more than any stated margin, and it's otherwise too close to tell if one is within that margin. Signs are counted likewise. A percentage is null where the mean size is within the margin. Agreement between methods doesn't show that they're right.", "quantities": [{"quantity": "the relaxation volume, in Å³", "methods_and_checks": ["Plane-wave PAW DFT, from supercells' stresses, with each method on its own lattice. Against measurements, and as a share of their mean size, HSE06 missed the volumes of 12 dopants in Si, Ge, GaAs and diamond by 20% on average, the pressure shifts of 16 levels in Si, Ge, GaAs and InP by 19%, and the traceless dipoles of 6 defects in Si and diamond by 26%, with every clear sign right. Most of those levels' shifts are largely the band's own. No other host was checked, and so no oxide or nitride."], "members": [{"member": "bixbyite In2O3", "HSE06": -5.7, "DD-r²SCAN": -5.2, "r²SCAN": -5.2}, {"member": "zinc-blende InP", "HSE06": -16.4, "DD-r²SCAN": -16.2, "r²SCAN": -16.2}], "agreement": {"margin": 0.7, "all methods": {"on_each_member's_sign": {"agree": 2, "disagree": 0}, "on_each_pair's_order": {"agree": 1, "disagree": 0}}, "DD-r²SCAN against HSE06": {"on_each_member's_sign": {"agree": 2, "disagree": 0}, "on_each_pair's_order": {"agree": 1, "disagree": 0}, "mean_difference": 0.35, "mean_absolute_difference_as_percent_of_the_mean_size": 3.2, "mean_absolute_difference_in_changes_between_members_as_percent_of_their_mean_size": 2.8}, "r²SCAN against HSE06": {"on_each_member's_sign": {"agree": 2, "disagree": 0}, "on_each_pair's_order": {"agree": 1, "disagree": 0}, "mean_difference": 0.35, "mean_absolute_difference_as_percent_of_the_mean_size": 3.2, "mean_absolute_difference_in_changes_between_members_as_percent_of_their_mean_size": 2.8}}}]}